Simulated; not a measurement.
{"formula": "AcGa", "space_group": "Cmcm", "property": "orbital make-up of the electronic states", "method": {"name": "r²SCAN, with Löwdin's projections of the states", "program": "our DFT code", "known_error": "In our tests on 61 crystals, our DFT code and VASP agreed within 0.05 eV on a centre and 1 point on a share nine times in ten, but another choice of orbitals often changes a share by 10 to 60% of itself, and typically moves a centre by 0.1 eV, or by 0.3 for an early metal's d and 0.7 for a metal's p."}, "notes": ["Our DFT code projects the states on free atoms' orbitals, made orthogonal by Löwdin's method, and our own script averages over energy, so counts and shares are approximate.", "A shell's centre is the mean energy of the middle 80% of its filled states, over all its element's atoms, and its marks are the means around their 10% and 90% points. Its count includes its share of the bonds, so a formally empty shell has one too.", "Energies are from the Fermi level, and states are counted down to −12 eV, or −17 for Ac 6d, Ga 4s and Ga 4p. A shell may have gaps between its marks, so its centre is a mean and needn't be a level. Weight in a distant band can pull a mark far out, and the centre too.", "Densities of states are of both spins, and are converged to about 5%, except beside narrow peaks and in dips. Those at the Fermi level are averaged over about 0.1 eV, so beside a steep edge they take in its tail.", "The rest of the states lies in shells that aren't named, such as most elements' outer s, or in no orbital, as between the atoms. Most metals' empty p shells aren't projected on, so their neighbours' counts and shares take in part of that weight.", "The d shell of Ac is wide enough to take in part of the neighbours' states, so its weight in the filled states and at the Fermi level can be too high.", "The f shell of Ac is empty in the free atom, so its count is mixed in from other states, and its weight in the filled states and at the Fermi level depends much on the projection.", "The values leave out spin–orbit coupling."], "structure": {"cell": {"a": 4.781, "b": 11.926, "c": 4.352}, "sites": [["Ac", "4c", 0, 0.1394, 0.25], ["Ga", "4c", 0, 0.435, 0.25]], "relaxed_in": "r²SCAN", "starting_structure": "a guess, made by putting other elements into another crystal's structure, and relaxing or resizing it with learned potentials"}, "values": {"filled_shells": {"Ac 6d": {"electrons_per_atom": 2.1, "centre_eV": -1.8, "lower_mark_eV": -7.0, "upper_mark_eV": -0.3}, "Ac 5f": {"electrons_per_atom": 0.3, "centre_eV": -1.99, "lower_mark_eV": -6.0, "upper_mark_eV": -0.3}, "Ga 4s": {"electrons_per_atom": 1.1, "centre_eV": -5.97, "lower_mark_eV": -7.8, "upper_mark_eV": -3.4}, "Ga 4p": {"electrons_per_atom": 2.2, "centre_eV": -1.9, "lower_mark_eV": -8.8, "upper_mark_eV": -0.4}}, "states_at_the_fermi_level_per_eV_per_atom": 0.53, "mean_states_per_eV_per_atom_in_ranges_from_the_fermi_level": {"−1.5 to 0 eV": 0.89, "−0.3 to 0 eV": 0.55, "0 to 0.3 eV": 0.85, "0 to 1.5 eV": 0.68}, "shares_at_the_fermi_level_percent": {"Ac 6d": 60, "Ga 4p": 24, "Ac 5f": 5, "Ga 4s": 2, "the rest": 9}, "states_at_the_fermi_level_per_eV_per_atom_of_its_element": {"Ac 6d": 0.64, "Ac 5f": 0.058, "Ga 4s": 0.022, "Ga 4p": 0.25}}, "ground_state": {"method": "r²SCAN", "program": "our DFT code", "energy_above_hull_meV_per_atom": 0, "magnetic_order": "none"}, "notes_on_the_results": {"notes": ["Within 1.5 eV of the Fermi level the density of states, per eV and atom and averaged over about 0.1 eV, is highest (1.35) at −0.45 eV. It stays above half of that from −1.03 to −0.23 eV. Within 1.5 eV of the Fermi level it is lowest (0.45) at +1.45 eV."]}, "run_times": {"this_property": ["Our DFT code, r²SCAN single point with density of states (4 atoms, 8×8×8 k-mesh, 15×15×15 k-mesh for the density of states): 34 s on 16 vCPUs (Intel Xeon)."]}}